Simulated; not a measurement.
{"material": "Pna2₁ ZnSiN₂(010) on F-43m BeSe(100)", "family": "junctions of semiconductors and insulators", "design": {"substrate": "BeSe", "film": "ZnSiN2", "fit": 1}, "method": "One abrupt interface between two stoichiometric slabs in vacuum, at 0 K, with the film strained to the substrate. Each crystal was relaxed beforehand in r²SCAN+rVV10 in VASP. The learned potential PET-MAD ranked its faces and endings, and with D3 chose the arrangement, and but for a ferromagnet set the film's thinning and inner displacements and each slab's far face, which DFT holds as they are. r²SCAN+rVV10 in our DFT code (PAW, 480 eV, dipole correction) relaxed up to 6 Å on each side of the interface, and the same atoms of each slab alone, for up to three pairs of endings. The values are those of the pair with the highest work of separation less what its two cuts cost in the potential. Band edges are those of the unstrained bulk crystals in HSE06, plus any spin–orbit shift from r²SCAN in VASP, lined up by the atoms' potentials in each slab's middle, and followed to the interface along any field there.", "check_against_measurements": {"summary": "The valence offsets were compared with published measurements on 103 pairs, whatever face was measured, and the conduction offsets on 40, many of them derived from measured gaps. They were 0.91 and 0.93 eV off (root mean square). Half of the valence offsets were within 0.38 eV, but 19 missed by over 1 eV, and the worst by 3.9 eV. Sorted afterwards, those with a face that is said to be made neutral by a partly filled plane, or with a warning of a field, did no better than predicting no change, and those with a gap of over 6 eV were about 1.2 eV off. The work and the dipole are unchecked. About a fifth of the library was added after this comparison: most of its magnets, ordered alloys and semimetals, every crystal of over 24 atoms, and those with Pr, Nd or a noble gas.", "properties": {"valence offset": {"bar": "missed, with a mean error in a change of 0.92 eV, against a bar of 0.35 and 1.76 for predicting no change", "least_change_taken_as_resolved": "0.95 eV"}, "conduction offset": {"bar": "missed, with a mean error in a change of 0.70 eV, against a bar of 0.35 and 1.42 for predicting no change", "least_change_taken_as_resolved": "0.95 eV"}}}, "known_limit": "Where a line on other endings gives only their values, their warnings weren't printed. Such an ending may have a field, charge in its bands, next to no gap or rearranged atoms, as about half of those in a test of junctions did. Our DFT code often warns that a k-mesh, which is shifted off Γ, lacks the crystal's symmetry. For 107 bulk crystals with that warning, the HSE06 gaps were within 0.1 eV of VASP's. Its effect on the slabs is untested.", "warnings": ["BeSe's bare levels, and so the dipole, are those of its partly filled plane, and may be far from a real surface's.", "Nothing tests whether the two crystals would react, or whether this interface could be grown. Other faces, endings or oxygen contents can give very different values."], "substrate": {"formula": "BeSe", "space_group": "F-43m", "lattice_lengths_A": [5.156, 5.156, 5.156], "face": "(100)", "cells_in_the_ending": 2, "outer_planes_before_relaxing": "Be, Se₂ at 1.3 Å, Be₂ at 2.6 Å", "hse06_gap_eV": 3.34, "spin_orbit_coupling_included": true, "bare_ionisation_energy_eV": 6.17, "bare_electron_affinity_eV": 2.83}, "film": {"formula": "ZnSiN2", "space_group": "Pna2_1", "lattice_lengths_A": [5.229, 6.244, 5.019], "face": "(010)", "cells_in_the_ending": 1, "outer_planes_before_relaxing": "ZnSiN, N at 0.3 Å, ZnSiN at 1.7 Å, N at 1.9 Å", "hse06_gap_eV": 4.88, "spin_orbit_coupling_included": true, "bare_ionisation_energy_eV": 7.31, "bare_electron_affinity_eV": 2.43}, "fit": "1 cell of ZnSiN₂(010) on 2 of BeSe(100), with [100] along [001], in 26.6 Å² and 76 atoms; the film is strained by +2.7% and −1.4% in the plane and −0.2% along its normal", "values": {"valence_offset_eV": -0.95, "conduction_offset_eV": 0.6, "work_of_separation_J_per_m2": 2.18, "shortest_distance_across_A": 1.59, "interface_dipole_eV": 0.2, "alignment": "straddling (type I), with the lower conduction edge in BeSe and the higher valence edge in BeSe"}, "standard_errors": {"work_of_separation_J_per_m2": 0.01, "valence_offset_eV": 0.08, "conduction_offset_eV": 0.08, "interface_dipole_eV": 0.05, "shortest_distance_across_A": 0.01}, "definitions": {"valence_offset_eV": "The film's valence edge less the substrate's.", "conduction_offset_eV": "The film's conduction edge less the substrate's.", "work_of_separation_J_per_m2": "The energy to part the interface into two relaxed slabs, with the film still strained.", "shortest_distance_across_A": "The shortest distance between an atom of the substrate and one of the film.", "interface_dipole_eV": "How far joining raises the film's levels against the substrate's, from where a common vacuum level puts them.", "standard_errors": "Rough allowances for tied endings, a field in a slab or charge in r²SCAN's bands. They aren't statistical, and leave out the method's own error."}, "search": ["the learned potential PET-MAD, with D3's dispersion, relaxed 64 placings of 4 pairs of endings, and has a work of separation of 2.20 J/m² for this one", "BeSe(100) is made neutral by a partly filled outer plane, and ends, before relaxing and in 2 cells of its face, in Be, Se₂ at 1.3 Å, Be₂ at 2.6 Å", "ZnSiN₂ ends, before relaxing and in one cell of its face, in ZnSiN, N at 0.3 Å, ZnSiN at 1.7 Å, N at 1.9 Å"], "other_endings": ["in the same DFT with ZnSiN₂ ending in another arrangement of the same planes, which ranks 0.03 J/m² behind: valence offset −0.78 eV, conduction offset +0.76 eV, dipole +0.30 eV and work of separation 2.20 J/m²", "in the same DFT with BeSe ending in Se, Be₂ at 1.3 Å, Se₂ at 2.6 Å and ZnSiN₂ ending in another arrangement of the same planes, which ranks 0.70 J/m² behind: valence offset −1.10 eV, conduction offset +0.44 eV, dipole −1.49 eV and work of separation 1.65 J/m²", "another pair of endings ties with the first, in this ranking or in the potential's alone, so its values could have come first"], "bonding": "shortest distance across 1.59 Å (N–Be, the film's atom first); contacts within 1.17 times their covalent radii and 0.7 Å of both atoms' shortest: N–Be 3.8 per nm² at 1.59 Å, Zn–Se 3.8 per nm² at 2.46 Å, Si–Se 3.8 per nm² at 2.53 Å", "structure": {"cell_A": [[3.645, 3.645, 0.0], [-3.645, 3.645, 0.0], [0.0, 0.0, 50.4]], "symbols": "Be Se Se Be Be Se Se Be Be Se Se Be Be Se Se Be Be Se Se Be Be Se Se Be Be Se Se Be N Si Zn N N Zn Si N N Si Zn N N Zn Si N N Si Zn N N Zn Si N N Si Zn N N Zn Si N N Si Zn N N Zn Si N N Si Zn N N Zn Si N", "substrate_atoms": 28, "positions_from_the_learned_potential_A": [[-1.81, 5.47, 7.65], [-1.82, 3.48, 7.73], [1.82, 3.81, 7.73], [-3.64, 3.65, 9.07], [0.0, 3.64, 9.07], [-0.01, 5.47, 10.37], [0.01, 1.82, 10.38], [-1.82, 5.47, 11.66], [-1.82, 1.82, 11.65], [-1.82, 3.65, 12.93], [1.82, 3.65, 12.93], [-3.65, 3.65, 14.22], [0.0, 3.65, 14.22], [0.0, 5.47, 15.51], [0.0, 1.82, 15.51], [1.82, 1.82, 16.8], [-1.82, 1.82, 16.8], [-1.82, 3.65, 18.09], [1.82, 3.65, 18.09], [0.01, 0.02, 19.36], [-0.01, 3.63, 19.37], [0.0, 5.48, 20.62], [-0.01, 1.82, 20.68], [-1.77, 5.44, 21.91], [1.75, 5.42, 21.95], [-1.82, 3.66, 23.11], [1.81, 3.63, 23.32], [-0.08, 2.9, 24.1], [1.6, 3.6, 42.75], [0.15, 3.03, 42.23], [-0.76, 5.87, 42.45], [-1.25, 3.95, 42.33], [0.11, 1.7, 41.17], [1.88, 4.67, 41.06], [-2.34, 4.04, 41.0], [0.47, 6.17, 40.83], [-1.36, 4.36, 39.57], [-0.53, 5.89, 39.42], [0.03, 2.82, 39.39], [1.94, 3.55, 39.27], [0.51, 5.77, 38.03], [-2.4, 4.02, 37.85], [1.82, 4.59, 37.88], [-0.3, 1.76, 37.71], [1.52, 3.58, 36.48], [-0.0, 2.76, 36.31], [-0.58, 5.85, 36.32], [-1.31, 3.94, 36.15], [0.11, 1.72, 34.92], [1.85, 4.63, 34.75], [-2.36, 4.06, 34.76], [0.47, 6.18, 34.6], [-1.36, 4.35, 33.36], [-0.53, 5.88, 33.19], [0.03, 2.81, 33.2], [1.94, 3.54, 33.03], [0.52, 5.76, 31.81], [-2.4, 4.02, 31.63], [1.82, 4.59, 31.64], [-0.3, 1.76, 31.48], [1.53, 3.59, 30.24], [-0.0, 2.77, 30.08], [-0.58, 5.84, 30.1], [-1.31, 3.94, 29.92], [0.12, 1.73, 28.69], [1.86, 4.64, 28.53], [-2.36, 4.05, 28.54], [0.46, 6.17, 28.4], [-1.36, 4.34, 27.13], [-0.5, 5.84, 26.96], [0.07, 2.87, 27.0], [1.99, 3.53, 26.77], [0.58, 5.73, 25.65], [-2.53, 4.02, 25.43], [1.93, 4.74, 25.55], [-0.22, 1.86, 25.28]], "relaxed_positions_A": [[-1.81, 5.47, 7.65], [-1.82, 3.48, 7.73], [1.82, 3.81, 7.73], [-3.64, 3.65, 9.07], [0.0, 3.64, 9.07], [-0.01, 5.47, 10.37], [0.01, 1.82, 10.38], [-1.82, 5.47, 11.66], [-1.82, 1.82, 11.65], [-1.82, 3.65, 12.93], [1.82, 3.65, 12.93], [-3.65, 3.65, 14.22], [0.0, 3.65, 14.22], [0.0, 5.47, 15.51], [0.0, 1.82, 15.51], [1.82, 1.82, 16.8], [-1.82, 1.82, 16.8], [-1.82, 3.65, 18.09], [1.82, 3.65, 18.09], [0.01, 0.02, 19.37], [-0.01, 3.63, 19.37], [0.01, 5.48, 20.62], [-0.01, 1.82, 20.68], [-1.76, 5.44, 21.91], [1.75, 5.42, 21.96], [-1.82, 3.66, 23.12], [1.81, 3.62, 23.31], [-0.08, 2.91, 24.11], [1.6, 3.6, 42.77], [0.15, 3.03, 42.26], [-0.76, 5.87, 42.47], [-1.24, 3.96, 42.35], [0.11, 1.7, 41.19], [1.88, 4.67, 41.08], [-2.34, 4.04, 41.02], [0.47, 6.18, 40.85], [-1.36, 4.36, 39.59], [-0.53, 5.89, 39.44], [0.03, 2.82, 39.42], [1.94, 3.55, 39.3], [0.51, 5.77, 38.06], [-2.4, 4.03, 37.88], [1.82, 4.59, 37.91], [-0.3, 1.76, 37.73], [1.52, 3.59, 36.5], [-0.0, 2.77, 36.33], [-0.58, 5.85, 36.35], [-1.31, 3.94, 36.17], [0.12, 1.72, 34.95], [1.85, 4.63, 34.77], [-2.36, 4.06, 34.79], [0.47, 6.18, 34.62], [-1.36, 4.36, 33.38], [-0.53, 5.88, 33.22], [0.03, 2.81, 33.23], [1.94, 3.55, 33.06], [0.52, 5.77, 31.83], [-2.4, 4.03, 31.66], [1.82, 4.59, 31.67], [-0.3, 1.76, 31.5], [1.53, 3.59, 30.26], [-0.0, 2.77, 30.1], [-0.58, 5.85, 30.12], [-1.31, 3.94, 29.94], [0.12, 1.73, 28.71], [1.86, 4.64, 28.55], [-2.36, 4.05, 28.56], [0.46, 6.17, 28.41], [-1.37, 4.34, 27.14], [-0.51, 5.84, 26.98], [0.07, 2.87, 27.02], [1.99, 3.53, 26.79], [0.58, 5.73, 25.67], [-2.53, 4.02, 25.45], [1.93, 4.74, 25.57], [-0.22, 1.86, 25.29]], "largest_force_eV_per_A": 0.042}, "run_times": ["structure search with the learned potential PET-MAD and D3 (76 atoms): 317 s on 16 vCPUs (AMD EPYC).", "r²SCAN+rVV10 potentials and edges of a bulk crystal in our DFT code, 2 runs (2 to 16 atoms): 5 s each on 16 vCPUs (AMD EPYC, Intel Xeon).", "HSE06 band edges of a bulk crystal in our DFT code, 2 runs (2 to 16 atoms): 9 to 12 s each on 16 vCPUs (AMD EPYC, Intel Xeon).", "r²SCAN+rVV10 relaxation of a slab in our DFT code, 7 runs (28 to 76 atoms): 15 to 168 s each on 16 vCPUs (AMD EPYC, Intel Xeon).", "r²SCAN+rVV10 single point of a slab in our DFT code, 7 runs (28 to 76 atoms): 14 to 56 s each on 16 vCPUs (AMD EPYC, Intel Xeon)."]}